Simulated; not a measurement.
{"formula": "La8P3S5", "space_group": "R-3m", "property": "Bader charges", "method": {"name": "r²SCAN+rVV10, with Bader's analysis of the density", "program": "our DFT code", "known_error": "In our tests on over 100 crystals, our DFT code's and VASP's mean charges of an element differed by 0.01 e in the median, and by about 0.3 e at most, in perchlorates, where our DFT code's match a calculation with all the electrons."}, "notes": ["A Bader charge is not an oxidation state: in a salt it's usually smaller, and in an alloy it also counts how the atoms share the space.", "Our own script averages the atoms' charges, and gives any maximum of the density on a bond between two like atoms of a non-metal or metalloid to those atoms.", "Electrons between the atoms, as in an electride, count as an atom's unless the density has a maximum there."], "values": {"mean_charges_e": {"La": 1.64, "P": -1.85, "S": -1.51}, "mean_basin_volumes_Å3": {"La": 22.5, "P": 31.3, "S": 29.0}}, "structure": {"cell": {"a": 8.401, "c": 20.541}, "sites": [["La", "6c", 0, 0, 0.2484], ["La", "18h", 0.1654, 0.8346, 0.0847], ["P", "9d", 0.5, 0, 0.5], ["S", "3a", 0, 0, 0], ["S", "3b", 0, 0, 0.5], ["S", "9e", 0.5, 0, 0]], "relaxed_in": "r²SCAN+rVV10", "starting_structure": "a guess, made by putting other elements into another crystal's structure, and relaxing or resizing it with learned potentials"}, "ground_state": {"method": "r²SCAN+rVV10", "program": "our DFT code", "energy_above_hull_meV_per_atom": 1, "magnetic_order": "none"}, "run_times": {"this_property": ["Our DFT code, r²SCAN+rVV10 single point with Bader charges (16 atoms, 6×6×6 k-mesh): 20 s on 16 vCPUs (AMD EPYC)."]}}